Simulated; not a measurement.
{"formula": "CsGaH2", "space_group": "Pnma", "property": "elastic stiffness", "method": {"name": "r²SCAN, from the stresses under strains of about 1% with the atoms relaxed, at 0 K", "program": "dft", "known_error": "In our tests of r²SCAN on semiconductors and insulators without moments, the bulk modulus was typically 6% from the measured one (167 crystals), and the shear modulus 4%, mostly too high (57)."}, "notes": ["The constants are the independent ones, in Voigt's notation, with x along a and y in the plane of a and b.", "The first three moduli are a polycrystal's, as Hill's means of Reuss's and Voigt's bounds, and they give the sound speeds and the Debye temperature. The hydrostatic bulk modulus is a single crystal's, in the limit of zero pressure. The minimum conductivity is Cahill's estimate of what vibrations alone would carry in the same solid fully disordered, at high temperature, and isn't the crystal's.", "An elastically stable crystal can still have unstable vibrations.", "The remaining notes are on the crystal's structure and ground state.", "The gap in r²SCAN is typically 20 to 30% too narrow, by our tests."], "values": {"bulk_modulus_GPa": 15.9, "shear_modulus_GPa": 10.5, "young_modulus_GPa": 25.8, "poisson_ratio": 0.23, "elastically_stable": true, "elastic_constants_GPa": {"C11": 23.3, "C12": 7.9, "C13": 10.8, "C22": 55.3, "C23": 8.8, "C33": 19.0, "C44": 12.3, "C55": 12.4, "C66": 9.5}, "density_g_per_cm3": 3.8, "hydrostatic_bulk_modulus_GPa": 14.8, "bulk_modulus_bounds_GPa": [14.8, 17.0], "shear_modulus_bounds_GPa": [9.4, 11.5], "universal_anisotropy_index": 1.2, "bulk_over_shear_modulus": 1.52, "young_moduli_along_x_y_z_GPa": [17.0, 50.7, 13.5], "linear_compressibilities_along_x_y_z_per_TPa": [23.6, 9.14, 35.0], "longitudinal_sound_speed_km_per_s": 2.8, "transverse_sound_speed_km_per_s": 1.66, "mean_sound_speed_km_per_s": 1.84, "debye_temperature_K": 194, "minimum_lattice_thermal_conductivity_W_per_m_K": 0.43}, "structure": {"cell": {"a": 7.858, "b": 4.555, "c": 9.994}, "sites": [["Cs", "4c", 0.1213, 0.25, 0.1748], ["Ga", "4c", 0.0603, 0.25, 0.5302], ["H", "4c", 0.1015, 0.25, 0.6922], ["H", "4c", 0.261, 0.25, 0.4772]], "relaxed_in": "r²SCAN", "starting_structure": "a guess, made by putting other elements into another crystal's structure, and relaxing or resizing it with learned potentials"}, "ground_state": {"method": "r²SCAN", "program": "dft", "energy_above_hull_meV_per_atom": 0, "magnetic_order": "none"}, "run_times": {"this_property": ["r²SCAN relaxation in a fixed cell for the elastic constants, 7 runs (16 atoms, 60 k-points): from 7 s to 16 s (both of those: 4 steps) on 16 vCPUs, summing to 84 s."]}}